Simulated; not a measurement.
{"series": "Ordered monolayers: R = 1H,1H,2H,2H-perfluorohexyl; bare α-Al₂O₃(0001); 3.41 molecules per nm²", "what_changes": "the head", "about": "These values are gathered from the members' own records, and the series may have further members that aren't given here. A pair of members is compared in the methods that have both. The methods disagree on it if two put it in opposite orders, each by more than any stated margin, and it's otherwise too close to tell if one is within that margin. Signs are counted likewise. A percentage is null where the mean size is within the margin. Agreement between methods doesn't show that they're right.", "quantities": [{"quantity": "the energy of the equation, per molecule, in eV", "methods_and_checks": ["Plane-wave PAW DFT in VASP 6.6.1, at 0 K with no vibrations. rev-vdW-DF2 relaxed the structures, and r²SCAN+rVV10, optB88-vdW and BEEF-vdW are single points on those. These calculations missed our marks against measured monolayers, as their changes of work function are off by 69 to 87%, mostly too negative, and their energies are unchecked. A second, harder search of 55 random layers found a packing over 0.1 eV lower for 3 of them, by up to 0.3 eV (16%). It moved their changes of work function, which depend strongly on the packing, by about 0.14 eV (12%) on average, and by up to 1.6 eV."], "members": [{"member": "R–COOH → RCOO* + H*", "rev-vdW-DF2": -2.74, "r²SCAN+rVV10": -2.95, "optB88-vdW": -3.16, "BEEF-vdW": -2.67}, {"member": "R–PO(OH)₂ → RPO₃H* + H*", "note": "Protons moved as it relaxed. In each cell the molecules have given 3 to the face, where by the equation they give 2. The values are of the relaxed structure. One of the face's Al has moved by 1.9 Å under the layer, and the values include that change of the face.", "rev-vdW-DF2": -3.99, "r²SCAN+rVV10": -4.33, "optB88-vdW": -4.44, "BEEF-vdW": -3.78}, {"member": "R–SH → RS* + H*", "rev-vdW-DF2": -1.95, "r²SCAN+rVV10": -2.21, "optB88-vdW": -2.34, "BEEF-vdW": -1.69}], "agreement": {"margin": 0.1, "all methods": {"on_each_member's_sign": {"agree": 3, "disagree": 0}, "on_each_pair's_order": {"agree": 3, "disagree": 0}}, "r²SCAN+rVV10 against rev-vdW-DF2": {"on_each_member's_sign": {"agree": 3, "disagree": 0}, "on_each_pair's_order": {"agree": 3, "disagree": 0}, "mean_difference": -0.27, "mean_absolute_difference_as_percent_of_the_mean_size": 9.3, "mean_absolute_difference_in_changes_between_members_as_percent_of_their_mean_size": 6.4}, "optB88-vdW against rev-vdW-DF2": {"on_each_member's_sign": {"agree": 3, "disagree": 0}, "on_each_pair's_order": {"agree": 3, "disagree": 0}, "mean_difference": -0.42, "mean_absolute_difference_as_percent_of_the_mean_size": 14.5, "mean_absolute_difference_in_changes_between_members_as_percent_of_their_mean_size": 2.9}, "BEEF-vdW against rev-vdW-DF2": {"on_each_member's_sign": {"agree": 3, "disagree": 0}, "on_each_pair's_order": {"agree": 3, "disagree": 0}, "mean_difference": 0.18, "mean_absolute_difference_as_percent_of_the_mean_size": 6.2, "mean_absolute_difference_in_changes_between_members_as_percent_of_their_mean_size": 9.3}}}, {"quantity": "the change of work function, in eV", "methods_and_checks": ["Plane-wave PAW DFT in VASP 6.6.1, at 0 K with no vibrations. rev-vdW-DF2 relaxed the structures, and r²SCAN+rVV10, optB88-vdW and BEEF-vdW are single points on those. These calculations missed our marks against measured monolayers, as their changes of work function are off by 69 to 87%, mostly too negative, and their energies are unchecked. A second, harder search of 55 random layers found a packing over 0.1 eV lower for 3 of them, by up to 0.3 eV (16%). It moved their changes of work function, which depend strongly on the packing, by about 0.14 eV (12%) on average, and by up to 1.6 eV."], "members": [{"member": "R–COOH → RCOO* + H*", "rev-vdW-DF2": 0.9, "r²SCAN+rVV10": 0.94, "optB88-vdW": 0.91, "BEEF-vdW": 0.98}, {"member": "R–PO(OH)₂ → RPO₃H* + H*", "note": "Protons moved as it relaxed. In each cell the molecules have given 3 to the face, where by the equation they give 2. The values are of the relaxed structure. One of the face's Al has moved by 1.9 Å under the layer, and the values include that change of the face.", "rev-vdW-DF2": 2.04, "r²SCAN+rVV10": 2.16, "optB88-vdW": 2.06, "BEEF-vdW": 2.16}, {"member": "R–SH → RS* + H*", "rev-vdW-DF2": 1.13, "r²SCAN+rVV10": 1.22, "optB88-vdW": 1.14, "BEEF-vdW": 1.22}], "agreement": {"margin": 0.3, "all methods": {"on_each_member's_sign": {"agree": 3, "disagree": 0}, "on_each_pair's_order": {"agree": 2, "disagree": 0, "too_close_to_tell": 1}}, "r²SCAN+rVV10 against rev-vdW-DF2": {"on_each_member's_sign": {"agree": 3, "disagree": 0}, "on_each_pair's_order": {"agree": 2, "disagree": 0, "too_close_to_tell": 1}, "mean_difference": 0.0833, "mean_absolute_difference_as_percent_of_the_mean_size": 6.1, "mean_absolute_difference_in_changes_between_members_as_percent_of_their_mean_size": 7.0}, "optB88-vdW against rev-vdW-DF2": {"on_each_member's_sign": {"agree": 3, "disagree": 0}, "on_each_pair's_order": {"agree": 2, "disagree": 0, "too_close_to_tell": 1}, "mean_difference": 0.0133, "mean_absolute_difference_as_percent_of_the_mean_size": 1.0, "mean_absolute_difference_in_changes_between_members_as_percent_of_their_mean_size": 0.9}, "BEEF-vdW against rev-vdW-DF2": {"on_each_member's_sign": {"agree": 3, "disagree": 0}, "on_each_pair's_order": {"agree": 2, "disagree": 0, "too_close_to_tell": 1}, "mean_difference": 0.0967, "mean_absolute_difference_as_percent_of_the_mean_size": 7.1, "mean_absolute_difference_in_changes_between_members_as_percent_of_their_mean_size": 3.5}}}]}